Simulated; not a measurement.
{"formula": "HgB12H12", "space_group": "C2/c", "property": "orbital make-up of the electronic states", "method": {"name": "r²SCAN, with Löwdin's projections of the states", "program": "our DFT code", "known_error": "In our tests on 61 crystals, our DFT code and VASP agreed within 0.05 eV on a centre and 1 point on a share nine times in ten, but another choice of orbitals often changes a share by 10 to 60% of itself, and typically moves a centre by 0.1 eV, or by 0.3 for an early metal's d and 0.7 for a metal's p."}, "notes": ["Our DFT code projects the states on free atoms' orbitals, made orthogonal by Löwdin's method, and our own script averages over energy, so counts and shares are approximate.", "A shell's centre is the mean energy of the middle 80% of its filled states, over all its element's atoms, and its marks are the means around their 10% and 90% points. Its count includes its share of the bonds, so a formally empty shell has one too.", "Energies are from the valence-band top, and states are counted down to −12 eV, or −17 for Hg 5d and B 2p. A shell may have gaps between its marks, so its centre is a mean and needn't be a level. Weight in a distant band can pull a mark far out, and the centre too.", "The shares of the highest filled and the lowest empty state are means over any states that are degenerate with them. Those within 0.3 eV can differ, since a flatter band nearby can outweigh that state.", "These states are calculated without spin–orbit coupling, which would split Hg 5d.", "The remaining notes are on the crystal's structure and ground state.", "The gap in r²SCAN is typically 20 to 30% too narrow, by our tests."], "caution": "Some of these results are doubtful; see the notes after them.", "structure": {"cell": {"a": 6.583, "b": 12.75, "c": 11.875, "beta": 99.55}, "sites": [["Hg", "4e", 0, 0.1376, 0.25], ["B", "8f", -0.0005, 0.1594, 0.8935], ["B", "8f", 0.0713, 0.0479, 0.8207], ["B", "8f", 0.073, 0.2727, 0.8213], ["B", "8f", 0.1841, 0.2273, 0.7052], ["B", "8f", 0.1914, 0.0898, 0.7036], ["B", "8f", 0.2355, 0.159, 0.8358], ["H", "8f", -0.0008, 0.1596, -0.0066], ["H", "8f", 0.1021, 0.3412, 0.1035], ["H", "8f", 0.1217, 0.3519, 0.8716], ["H", "8f", 0.1318, 0.0265, 0.3821], ["H", "8f", 0.1775, 0.4598, 0.329], ["H", "8f", 0.1873, 0.2292, 0.3462]], "relaxed_in": "r²SCAN", "starting_structure": "a guess, made by putting other elements into another crystal's structure, and relaxing or resizing it with learned potentials"}, "values": {"filled_shells": {"Hg 5d": {"electrons_per_atom": 9.9, "centre_eV": -5.95, "lower_mark_eV": -7.3, "upper_mark_eV": -4.2}, "B 2p": {"electrons_per_atom": 2.4, "centre_eV": -2.88, "lower_mark_eV": -8.7, "upper_mark_eV": -0.5}, "H 1s": {"electrons_per_atom": 0.9, "centre_eV": -2.94, "lower_mark_eV": -7.0, "upper_mark_eV": -0.5}}, "shares_within_0.3_eV_of_the_valence_band_top_percent": {"B 2p": 65, "H 1s": 28, "Hg 5d": 6, "the rest": 1}, "shares_within_0.3_eV_of_the_conduction_band_bottom_percent": {"B 2p": 22, "H 1s": 8, "Hg 5d": 1, "the rest": 70}, "shares_of_the_highest_filled_state_percent": {"B 2p": 64, "H 1s": 28, "Hg 5d": 7, "the rest": 1}, "shares_of_the_lowest_empty_state_percent": {"B 2p": 19, "H 1s": 6, "Hg 5d": 1, "the rest": 74}}, "ground_state": {"method": "r²SCAN", "program": "our DFT code", "energy_above_hull_meV_per_atom": 7, "magnetic_order": "none"}, "notes_on_the_results": {"notes": ["The rest of the states lies in shells that aren't named, such as most elements' outer s, or in no orbital, as between the atoms. At the conduction-band bottom it is so large that the named shells are a poor description. Most metals' empty p shells aren't projected on, so their neighbours' counts and shares take in part of that weight.", "The remaining notes are on the crystal's structure and ground state.", "The crystal's relaxation moved far from the starting structure.", "Another structure of this formula, one built by analogy with a form of CaB₁₂H₁₂, in space group P-1, lies 5 meV per atom below the crystal."]}, "run_times": {"this_property": ["Our DFT code, r²SCAN single point with density of states (50 atoms, 75 k-points, 500-point k-mesh for the density of states): 49 s on 16 vCPUs (AMD EPYC)."]}}